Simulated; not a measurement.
{"title": "Ordered monolayers of R–Si(OH)₃ (R = octyl) on hydroxylated monoclinic HfO₂(001), with 7.6 bridging OH per nm²", "method": "Plane-wave PAW DFT in VASP 6.6.1, at 0 K with no vibrations. rev-vdW-DF2 relaxed the structures, and r²SCAN+rVV10, optB88-vdW and BEEF-vdW are single points on those. The three vdW-DFs use VASP's recommended PAW datasets at 500 eV, and r²SCAN+rVV10 harder ones at 600 eV. The single points have real-space projectors, a dipole correction and on a metal a finer mesh of k-points than the relaxations. Smearing is Gaussian, of 0.15 eV on a metal and otherwise 0.03, and energies are extrapolated to none. At each density, rigid molecules with extended chains were packed from random starts, the learned potential PET-MAD-S with D3 relaxed and varied the best of those, and DFT relaxed the lowest few. The free molecule is the lowest of up to four conformers, with its chain extended.", "known_errors": "This kind of calculation missed our marks against measured monolayers, each of which was compared at its measured density, or else at the one with the lowest energy per molecule. For 33 layers the change of work function was off by 0.5 to 0.6 eV (69 to 87%, by the functional), mostly too negative, which is about as poor as guessing one value. Only 8 of those were measured from a clean face, and there rev-vdW-DF2 was off by 0.4 eV (56%). The tilts of 22 were off by 23° (109%), mostly too large. The thicknesses of 13 were off by 18%, and the densities of 18 by 19%, both mostly too small. The energies are unchecked. A second, harder search of 55 random layers found a packing over 0.1 eV lower for 3 of them, by up to 0.3 eV (16%). It moved their changes of work function, which depend strongly on the packing, by about 0.14 eV (12%) on average, and by up to 1.6 eV. Finer k-points moved 16 layers' energies by at most 0.02 eV (0.3% on average). The layer is a perfect crystal with at most three molecules in its cell, on a flat face. So small a cell can space the heads unevenly, which overstates a layer's crowding. A real layer has disordered chains, domains and pinholes, and may rebuild the face, as thiolates do on Cu, Ag and Au by binding adatoms. The search started from the stated form of the head, with acidic protons free to move, so another form may be lower. No barrier to forming the layer, or to its falling apart, was calculated. The energies leave out the entropy that a gas loses on binding, and any solvent, so they don't by themselves say which density forms. Its silanols aren't condensed with each other, as a real silane layer's partly are.", "face": {"name": "hydroxylated monoclinic HfO₂(001), with 7.6 bridging OH per nm²", "made": "The slab was cut from the bulk crystal, with 4 trilayers, of which the lowest is held. Water was split on it, at places that were sought with the learned potential PET-MAD and ranked in r²SCAN+rVV10. Its back has the same ending, which is held too. It keeps the lattice constants of r²SCAN+rVV10, and was relaxed again in each layer's own cell."}, "molecule": {"formula": "C₈H₂₀O₃Si", "smiles": "O[Si](O)(O)CCCCCCCC", "R": "octyl"}, "equation": "O–H* + R–Si(OH)₃ → O–Si(OH)₂R* + H₂O", "notation": "* marks what is on the face, and a negative energy is downhill from the clean face and the gas. A tilt is from the face's normal, and the thickness runs from the clean face's highest atom to each molecule's highest, both other than H, and is averaged over the cell's molecules. The change of work function is that of the vacuum level over the face, against that under the slab. It leaves out band bending.", "layers": [{"molecules_per_nm²": 3.79, "area_per_molecule_Å²": 26.4, "molecules_in_the_cell": 1, "k_points": "3×3", "energy_of_the_equation_per_molecule_eV": {"rev-vdW-DF2": -1.64, "r²SCAN+rVV10": -1.74, "optB88-vdW": -2.03, "BEEF-vdW": -1.05}, "energy_per_area_in_rev-vdW-DF2_eV_per_nm²": -6.2, "change_of_work_function_eV": {"rev-vdW-DF2": -0.59, "r²SCAN+rVV10": -0.59, "optB88-vdW": -0.59, "BEEF-vdW": -0.57}, "tilt_of_each_tail_degrees": [49], "thickness_Å": 8.4, "gauche_bonds_within_the_cell's_tails": 0, "each_molecule's_bonds_to_the_face_Å": ["Si–O 1.65, O–Hf 2.39"], "packings_relaxed_with_the_potential": 80, "DFT's_other_packings_above_it_eV_per_molecule": [0.04, 0.21]}], "structure_of_one_layer": {"molecules_per_nm²": 3.79, "cell_Å": [[5.089, 0.0, 0.0], [0.0, 5.184, 0.0], [0.0, 0.0, 42.0]], "atoms_Å": ["O 3.83 1.32 1.47 held", "H 3.29 1.96 1.00 held", "O 4.34 3.89 1.77 held", "O 1.19 0.79 2.10 held", "H 0.56 0.19 1.64 held", "Hf 2.99 4.97 2.69 held", "Hf 5.07 2.41 2.92 held", "O 1.73 3.44 3.22 held", "O 3.59 1.22 4.03 held", "O 4.04 3.89 4.31", "O 0.81 1.65 4.83", "Hf 2.46 2.78 5.20", "Hf 4.70 0.21 5.66", "O 1.31 4.27 5.94", "O 3.13 1.33 6.61", "O 3.62 3.85 6.89", "O 0.37 0.90 7.52", "Hf 2.07 4.96 7.84", "Hf 4.27 2.38 8.27", "O 0.88 3.48 8.60", "O 2.72 1.27 9.21", "O 3.19 3.96 9.48", "O 5.00 1.69 10.18", "Hf 1.62 2.80 10.50", "Hf 3.84 0.18 10.87", "O 0.48 4.31 11.25", "H 1.40 5.55 11.62", "O 2.11 1.09 11.71", "O 3.00 3.55 12.02", "Si 3.70 2.85 13.34", "O 4.41 1.35 12.87", "O 4.93 3.89 13.77", "C 2.66 2.64 14.87", "C 2.18 1.23 15.28", "C 1.21 1.32 16.46", "C 0.72 -0.03 17.00", "C -0.26 0.13 18.16", "C -0.77 -1.20 18.72", "C -1.76 -1.04 19.87", "C -2.26 -2.38 20.42", "H 4.55 0.68 13.58", "H 5.46 4.06 12.93", "H 1.78 3.29 14.75", "H 3.25 3.08 15.70", "H 1.70 0.73 14.42", "H 3.05 0.59 15.55", "H 1.70 1.88 17.28", "H 0.34 1.93 16.16", "H 1.58 -0.64 17.32", "H 0.24 -0.60 16.18", "H 0.22 0.71 18.97", "H -1.13 0.74 17.83", "H 0.09 -1.81 19.06", "H -1.25 -1.78 17.91", "H -2.62 -0.44 19.53", "H -1.29 -0.46 20.68", "H -2.98 -2.24 21.24", "H -1.42 -2.98 20.80", "H -2.75 -2.97 19.63"]}, "run_times": ["rev-vdW-DF2 relaxation of a molecule in VASP, with the learned potential PET-MAD-S choosing the steps (32 atoms): 605 s on 32 vCPUs (AMD EPYC).", "single points of a molecule in VASP, in rev-vdW-DF2, optB88-vdW, BEEF-vdW (32 atoms): 441 s on 32 vCPUs (AMD EPYC).", "single points of a molecule in VASP, in r²SCAN+rVV10 (32 atoms): 290 s on 32 vCPUs (AMD EPYC).", "rev-vdW-DF2 relaxation of a molecule in VASP, with the learned potential PET-MAD-S choosing the steps (3 atoms): 206 s on 8 vCPUs (AMD EPYC).", "single points of a molecule in VASP, in rev-vdW-DF2, optB88-vdW, BEEF-vdW (3 atoms): 410 s on 8 vCPUs (AMD EPYC).", "single points of a molecule in VASP, in r²SCAN+rVV10 (3 atoms): 295 s on 8 vCPUs (AMD EPYC).", "search over packings with the learned potential PET-MAD-S and D3 (59 atoms): 462 s on 16 vCPUs (AMD EPYC).", "rev-vdW-DF2 relaxation in VASP, with the learned potential PET-MAD-S choosing the steps, 3 runs (59 atoms): 237 to 388 s each on 32 vCPUs (AMD EPYC).", "rev-vdW-DF2 relaxation in VASP, with the learned potential PET-MAD-S choosing the steps, 2 runs (30 atoms): 240 to 316 s each on 16 vCPUs (AMD EPYC).", "single points in VASP, in rev-vdW-DF2, optB88-vdW, BEEF-vdW (59 atoms): 246 s on 32 vCPUs (AMD EPYC).", "single points in VASP, in r²SCAN+rVV10, 2 runs (30 to 59 atoms): 226 to 247 s each on 32 vCPUs (AMD EPYC).", "single points in VASP, in rev-vdW-DF2, with spin (59 atoms): 189 s on 32 vCPUs (Intel Xeon).", "single points in VASP, in rev-vdW-DF2, optB88-vdW, BEEF-vdW (30 atoms): 360 s on 16 vCPUs (AMD EPYC)."]}